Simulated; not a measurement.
{"series": "Thermal ALD from MoO2Cl2 and H2", "what_changes": "the film or its face", "about": "These values are gathered from the members' own records, and the series may have further members that aren't given here. A pair of members is compared in the methods that have both. The methods disagree on it if two put it in opposite orders, each by more than any stated margin, and it's otherwise too close to tell if one is within that margin. Signs are counted likewise. A percentage is null where the mean size is within the margin. Agreement between methods doesn't show that they're right.", "quantities": [{"quantity": "the lowest temperature at which the film grows, limited or not, in K", "methods_and_checks": ["Our own mean-field simulations of thermal ALD on one face of the film, every 25 °C from 50 to 650 °C, with rate constants from plane-wave DFT: rev-vdW-DF2's structures and vibrations, and each functional's single points. Doses are 10 Pa of the precursor for 2 s and 100 Pa of each co-reactant for 10 s. optB88-vdW is close kin to rev-vdW-DF2, and RPBE has no dispersion, which can give a molecule a false barrier to landing. The model has only the film's own surface and buries free carbon only where a quantity says so, so it can miss the decomposition that ends a real window. It assumes that by-products never return, so that an uphill cycle can run, that a dose of Si or B limits itself, and that just one layer of a compound film can react in a cycle, and mixes freely. It also assumes that H and a co-reactant's own species don't crowd the precursor's, though in DFT's layers they do. Many windows rest on that, so a note gives rev-vdW-DF2's value with shared crowding where it differs. Each cycle has its own list of steps, whose choice can change a carbon-bearing precursor's growth hundreds of times, and decide whether there is any. A full layer can jam, since a step's products need their whole size in it, which can give a false lack of growth. Growth can be very sensitive to those sizes: making one residue 7% smaller cut one cycle's a hundredfold, and giving fragments that differ only in H their own sizes, in place of one, moved some onsets by over 200 K, in several functionals alike. Growth counts as the film's where it's near its composition, the precursor doesn't go on depositing with its residues, and no one foreign solid stays favoured, with over one atom a nm² of its foreign elements on the face, through all the doses (in unlimited growth, the precursor's) of the last cycle, or of most of the last ones where they swing. One usually is after some dose, so a real film may be impure. Growth doesn't count as self-limited where a longer dose of the precursor, or of a co-reactant with Al or Zn, was found to raise the deposit steeply, to several layers. All four functionals put every checked deposition from a halide, a carbonyl or RuO4 too far uphill, by about half of its enthalpy's mean size, so a lack of growth, or etching, may be false even where they agree. This model missed our pass mark against published processes (70% of each outcome right, and temperatures within 50 K, better than guessing their median and 75% in order). So did an earlier version, whose cases guided its changes. It ran at its own doses, on flat faces, and is fitted to no case, but wasn't built blind to any. Growth counted, self-limited or not, at any temperature that the paper tried, unless one foreign solid stayed favoured. The figures are rev-vdW-DF2's. Its new cases are too few for a pass. Of 6 processes that grew the metal, it grew it in 3, but all of those are just old cases with one more dose. In 6 that grew an oxide or a nitride, it grew no metal, but nothing else either. For 7 precursors, its temperatures of decomposition were a mean 219 K from the published ones (42% of the absolute temperature; +162 K with its sign), or 120 K (23%; +40 K) if their carbon can become graphite, against 85 K for guessing their median. Many of the published ones are only upper bounds, and one is disputed. On the old cases, which are no test of the changes, it grew the metal in 19 of the 24 that did (RPBE in 4, and rev-vdW-DF2 in 2 if every adsorbate crowds every other), and wrongly in 3 of the 11 that didn't. It was off by 78 K (16%; +58 K) in 18 lowest reported temperatures of growth, against 47 K for guessing, and by 267 K (50%; +255 K) in 8 of decomposition, or 126 K (24%; +37 K) with graphite, against 86 K. Temperatures outside 50 to 650 °C count as those ends, and without graphite 9 of the 15 precursors didn't decompose below 650 °C. Most of the processes that grew the metal burn the ligands of Ru, Rh or Ir, and none confirms the model's growth from a chloride, or of a silicide or an aluminide. The model also missed our pass mark on published processes for Co, Cu, Ni, Pt, W and four nitrides, with no silicide or aluminide among them. They were listed beforehand, but the model was then changed after runs on closely related cycles, and a few weren't calculated. In rev-vdW-DF2 it grew the metal in 13 of 15 that did (7 if every adsorbate crowds every other, and 4 in RPBE), though two of those were only a Cu precursor's own decomposition. The count stayed at 13 until more of nitrogen's steps were added, which made it 14, but that came after these results had been seen, so the gain is no test. It grew the metal in just 2 of 12 more that had been set aside as poorer tests. It grew a conducting nitride in 2 of 10 that did, and only from 450 °C. Of 28 that gave an oxide, another nitride or nothing, it wrongly grew the conductor in 11 (4 with that crowding), and nothing in 14. With O₂ or O₃ as the only co-reactant, all 12 processes of Co, Cu, Ni and W really gave oxides, but it gave the metal in 7. It was off by a mean 122 K (23% of the absolute temperature; +89 K with its sign) in 11 lowest reported temperatures of growth, most of all on the nitrides, against 79 K for guessing their median. In 11 temperatures of decomposition, many only bounds and none on Cu or Ni, it was off by 264 K (51%; +264 K), or 135 K (26%; +84 K) with graphite, against 66 K. Those figures count as 650 °C the 2 that didn't grow below that, and the 7 that didn't decompose (1 with graphite)."], "members": [{"member": "Mo(110)", "note": "None up to 923 K in rev-vdW-DF2, r²SCAN+rVV10, optB88-vdW and RPBE. Near or below the simulated amounts of O*, DFT's layers rebuild the face or react, so their saturation is unsure, and a real face may go on reacting."}, {"member": "Mo(111)", "note": "None up to 923 K in RPBE. With shared crowding, 648 K. The cycles already deposit from 473 K in rev-vdW-DF2 (solid MoO2), 498 K in r²SCAN+rVV10 (solid MoO2) and 548 K in optB88-vdW (solid MoO2), and only the favouring of that solid keeps this from counting. How much of it would form wasn't calculated. At 375 °C rev-vdW-DF2 favours solid MoO2 after MoO2Cl2, by 0.26 eV an atom. The model keeps such atoms on top, for another dose to remove, so a real film may be less pure, or that solid. MoO2Cl leaves as fast as its vapour pressure in the model allows at 500 °C in r²SCAN+rVV10. That rate is an upper bound, and the pressure can be several powers of ten off, so any etching, onset or end of growth there is unsure. In rev-vdW-DF2 at 50 to 650 °C the cycles leave over 1.5 units of adsorbed oxide on each nm². Its crowding is from DFT's layers, which from 5 or 6 units a nm² are two storeys of linked oxide, so a real face may go on oxidising. Those curves are unsure among O*, and any oxyhalides keep their footprints. ", "rev-vdW-DF2": 623.0, "r²SCAN+rVV10": 648.0, "optB88-vdW": 723.0}, {"member": "Mo(321)", "note": "None up to 923 K in optB88-vdW and RPBE. The cycles already deposit from 773 K in rev-vdW-DF2 (solid MoO2) and 773 K in r²SCAN+rVV10 (solid MoO2), and only the favouring of that solid keeps this from counting. How much of it would form wasn't calculated. In the model all sites are alike, and each fragment and top has the best place that was found, so on this face every site can act as the step's edge, and the terraces have no paths of their own. MoOCl2 leaves as fast as its vapour pressure in the model allows at 350 °C in r²SCAN+rVV10. That rate is an upper bound, and the pressure can be several powers of ten off, so any etching, onset or end of growth there is unsure. Near or below the simulated amounts of O*, DFT's layers rebuild the face or react, so their saturation is unsure, and a real face may go on reacting.", "rev-vdW-DF2": 873.0, "r²SCAN+rVV10": 923.0}], "agreement": {"margin": 25.0, "all methods": {"on_each_member's_sign": {"agree": 2, "disagree": 0}, "on_each_pair's_order": {"agree": 1, "disagree": 0}}, "r²SCAN+rVV10 against rev-vdW-DF2": {"on_each_member's_sign": {"agree": 2, "disagree": 0}, "on_each_pair's_order": {"agree": 1, "disagree": 0}, "mean_difference": 37.5, "mean_absolute_difference_as_percent_of_the_mean_size": 5.0, "mean_absolute_difference_in_changes_between_members_as_percent_of_their_mean_size": 10.0}}}, {"quantity": "the width of the film's window of self-limited growth up to 400 °C, in K (25 for each temperature in it)", "methods_and_checks": ["Our own mean-field simulations of thermal ALD on one face of the film, every 25 °C from 50 to 650 °C, with rate constants from plane-wave DFT: rev-vdW-DF2's structures and vibrations, and each functional's single points. Doses are 10 Pa of the precursor for 2 s and 100 Pa of each co-reactant for 10 s. optB88-vdW is close kin to rev-vdW-DF2, and RPBE has no dispersion, which can give a molecule a false barrier to landing. The model has only the film's own surface and buries free carbon only where a quantity says so, so it can miss the decomposition that ends a real window. It assumes that by-products never return, so that an uphill cycle can run, that a dose of Si or B limits itself, and that just one layer of a compound film can react in a cycle, and mixes freely. It also assumes that H and a co-reactant's own species don't crowd the precursor's, though in DFT's layers they do. Many windows rest on that, so a note gives rev-vdW-DF2's value with shared crowding where it differs. Each cycle has its own list of steps, whose choice can change a carbon-bearing precursor's growth hundreds of times, and decide whether there is any. A full layer can jam, since a step's products need their whole size in it, which can give a false lack of growth. Growth can be very sensitive to those sizes: making one residue 7% smaller cut one cycle's a hundredfold, and giving fragments that differ only in H their own sizes, in place of one, moved some onsets by over 200 K, in several functionals alike. Growth counts as the film's where it's near its composition, the precursor doesn't go on depositing with its residues, and no one foreign solid stays favoured, with over one atom a nm² of its foreign elements on the face, through all the doses (in unlimited growth, the precursor's) of the last cycle, or of most of the last ones where they swing. One usually is after some dose, so a real film may be impure. Growth doesn't count as self-limited where a longer dose of the precursor, or of a co-reactant with Al or Zn, was found to raise the deposit steeply, to several layers. All four functionals put every checked deposition from a halide, a carbonyl or RuO4 too far uphill, by about half of its enthalpy's mean size, so a lack of growth, or etching, may be false even where they agree. This model missed our pass mark against published processes (70% of each outcome right, and temperatures within 50 K, better than guessing their median and 75% in order). So did an earlier version, whose cases guided its changes. It ran at its own doses, on flat faces, and is fitted to no case, but wasn't built blind to any. Growth counted, self-limited or not, at any temperature that the paper tried, unless one foreign solid stayed favoured. The figures are rev-vdW-DF2's. Its new cases are too few for a pass. Of 6 processes that grew the metal, it grew it in 3, but all of those are just old cases with one more dose. In 6 that grew an oxide or a nitride, it grew no metal, but nothing else either. For 7 precursors, its temperatures of decomposition were a mean 219 K from the published ones (42% of the absolute temperature; +162 K with its sign), or 120 K (23%; +40 K) if their carbon can become graphite, against 85 K for guessing their median. Many of the published ones are only upper bounds, and one is disputed. On the old cases, which are no test of the changes, it grew the metal in 19 of the 24 that did (RPBE in 4, and rev-vdW-DF2 in 2 if every adsorbate crowds every other), and wrongly in 3 of the 11 that didn't. It was off by 78 K (16%; +58 K) in 18 lowest reported temperatures of growth, against 47 K for guessing, and by 267 K (50%; +255 K) in 8 of decomposition, or 126 K (24%; +37 K) with graphite, against 86 K. Temperatures outside 50 to 650 °C count as those ends, and without graphite 9 of the 15 precursors didn't decompose below 650 °C. Most of the processes that grew the metal burn the ligands of Ru, Rh or Ir, and none confirms the model's growth from a chloride, or of a silicide or an aluminide. The model also missed our pass mark on published processes for Co, Cu, Ni, Pt, W and four nitrides, with no silicide or aluminide among them. They were listed beforehand, but the model was then changed after runs on closely related cycles, and a few weren't calculated. In rev-vdW-DF2 it grew the metal in 13 of 15 that did (7 if every adsorbate crowds every other, and 4 in RPBE), though two of those were only a Cu precursor's own decomposition. The count stayed at 13 until more of nitrogen's steps were added, which made it 14, but that came after these results had been seen, so the gain is no test. It grew the metal in just 2 of 12 more that had been set aside as poorer tests. It grew a conducting nitride in 2 of 10 that did, and only from 450 °C. Of 28 that gave an oxide, another nitride or nothing, it wrongly grew the conductor in 11 (4 with that crowding), and nothing in 14. With O₂ or O₃ as the only co-reactant, all 12 processes of Co, Cu, Ni and W really gave oxides, but it gave the metal in 7. It was off by a mean 122 K (23% of the absolute temperature; +89 K with its sign) in 11 lowest reported temperatures of growth, most of all on the nitrides, against 79 K for guessing their median. In 11 temperatures of decomposition, many only bounds and none on Cu or Ni, it was off by 264 K (51%; +264 K), or 135 K (26%; +84 K) with graphite, against 66 K. Those figures count as 650 °C the 2 that didn't grow below that, and the 7 that didn't decompose (1 with graphite)."], "members": [{"member": "Mo(110)", "note": "Near or below the simulated amounts of O*, DFT's layers rebuild the face or react, so their saturation is unsure, and a real face may go on reacting.", "rev-vdW-DF2": 0.0, "r²SCAN+rVV10": 0.0, "optB88-vdW": 0.0, "RPBE": 0.0}, {"member": "Mo(111)", "note": "With shared crowding, 50 K. At 375 °C rev-vdW-DF2 favours solid MoO2 after MoO2Cl2, by 0.26 eV an atom. The model keeps such atoms on top, for another dose to remove, so a real film may be less pure, or that solid. MoO2Cl leaves as fast as its vapour pressure in the model allows at 500 °C in r²SCAN+rVV10. That rate is an upper bound, and the pressure can be several powers of ten off, so any etching, onset or end of growth there is unsure. In rev-vdW-DF2 at 50 to 650 °C the cycles leave over 1.5 units of adsorbed oxide on each nm². Its crowding is from DFT's layers, which from 5 or 6 units a nm² are two storeys of linked oxide, so a real face may go on oxidising. Those curves are unsure among O*, and any oxyhalides keep their footprints. ", "rev-vdW-DF2": 75.0, "r²SCAN+rVV10": 50.0, "optB88-vdW": 0.0, "RPBE": 0.0}, {"member": "Mo(321)", "note": "In the model all sites are alike, and each fragment and top has the best place that was found, so on this face every site can act as the step's edge, and the terraces have no paths of their own. MoOCl2 leaves as fast as its vapour pressure in the model allows at 350 °C in r²SCAN+rVV10. That rate is an upper bound, and the pressure can be several powers of ten off, so any etching, onset or end of growth there is unsure. Near or below the simulated amounts of O*, DFT's layers rebuild the face or react, so their saturation is unsure, and a real face may go on reacting.", "rev-vdW-DF2": 0.0, "r²SCAN+rVV10": 0.0, "optB88-vdW": 0.0, "RPBE": 0.0}], "agreement": {"margin": 25.0, "all methods but RPBE": {"on_each_member's_sign": {"agree": 0, "disagree": 0, "too_close_to_tell": 3}, "on_each_pair's_order": {"agree": 0, "disagree": 0, "too_close_to_tell": 3}}, "all methods": {"on_each_member's_sign": {"agree": 0, "disagree": 0, "too_close_to_tell": 3}, "on_each_pair's_order": {"agree": 0, "disagree": 0, "too_close_to_tell": 3}}, "r²SCAN+rVV10 against rev-vdW-DF2": {"on_each_member's_sign": {"agree": 1, "disagree": 0, "too_close_to_tell": 2}, "on_each_pair's_order": {"agree": 2, "disagree": 0, "too_close_to_tell": 1}, "mean_difference": -8.33, "mean_absolute_difference_as_percent_of_the_mean_size": null, "mean_absolute_difference_in_changes_between_members_as_percent_of_their_mean_size": 33.3}, "optB88-vdW against rev-vdW-DF2": {"on_each_member's_sign": {"agree": 0, "disagree": 0, "too_close_to_tell": 3}, "on_each_pair's_order": {"agree": 0, "disagree": 0, "too_close_to_tell": 3}, "mean_difference": -25.0, "mean_absolute_difference_as_percent_of_the_mean_size": null, "mean_absolute_difference_in_changes_between_members_as_percent_of_their_mean_size": 100.0}, "RPBE against rev-vdW-DF2": {"on_each_member's_sign": {"agree": 0, "disagree": 0, "too_close_to_tell": 3}, "on_each_pair's_order": {"agree": 0, "disagree": 0, "too_close_to_tell": 3}, "mean_difference": -25.0, "mean_absolute_difference_as_percent_of_the_mean_size": null, "mean_absolute_difference_in_changes_between_members_as_percent_of_their_mean_size": 100.0}}}]}